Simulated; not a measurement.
{"series": "Pairs of N on a site of O with a defect on a site of Mg in rock-salt MgO, at the charge -1", "what_changes": "the partner", "about": "These values are gathered from the members' own records, and the series may have further members that aren't given here. A pair of members is compared in the methods that have both. The methods disagree on it if two put it in opposite orders, each by more than any stated margin, and it's otherwise too close to tell if one is within that margin. Signs are counted likewise. A percentage is null where the mean size is within the margin. Agreement between methods doesn't show that they're right.", "quantities": [{"quantity": "the relaxation volume with the Fermi level tied to the valence band's edge, in Å³", "methods_and_checks": ["Plane-wave PAW DFT, from supercells' stresses, with each method on its own lattice. Against measurements, and as a share of their mean size, HSE06 missed the volumes of 12 dopants in Si, Ge, GaAs and diamond by 20% on average, the pressure shifts of 16 levels in Si, Ge, GaAs and InP by 19%, and the traceless dipoles of 6 defects in Si and diamond by 26%, with every clear sign right. Most of those levels' shifts are largely the band's own. No other host was checked, and so no oxide or nitride."], "members": [{"member": "Li on a site of Mg", "HSE06": 3.4, "DD-r²SCAN": 3.4, "r²SCAN": 3.2}, {"member": "Na on a site of Mg", "HSE06": 8.6, "DD-r²SCAN": 8.3, "r²SCAN": 8.3}, {"member": "Ti on a site of Mg", "HSE06": 8.1, "DD-r²SCAN": 8.5, "r²SCAN": 8.0}, {"member": "a vacancy of Mg", "HSE06": 5.1, "DD-r²SCAN": 5.1, "r²SCAN": 4.5}], "agreement": {"margin": 0.7, "all methods": {"on_each_member's_sign": {"agree": 4, "disagree": 0}, "on_each_pair's_order": {"agree": 5, "disagree": 0, "too_close_to_tell": 1}}, "DD-r²SCAN against HSE06": {"on_each_member's_sign": {"agree": 4, "disagree": 0}, "on_each_pair's_order": {"agree": 5, "disagree": 0, "too_close_to_tell": 1}, "mean_difference": 0.025, "mean_absolute_difference_as_percent_of_the_mean_size": 2.8, "mean_absolute_difference_in_changes_between_members_as_percent_of_their_mean_size": 11.3}, "r²SCAN against HSE06": {"on_each_member's_sign": {"agree": 4, "disagree": 0}, "on_each_pair's_order": {"agree": 5, "disagree": 0, "too_close_to_tell": 1}, "mean_difference": -0.3, "mean_absolute_difference_as_percent_of_the_mean_size": 4.8, "mean_absolute_difference_in_changes_between_members_as_percent_of_their_mean_size": 8.6}}}]}